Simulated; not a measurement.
{"material": "P4/mmm TiAl(110) on I-42d MgSiAs₂(101)", "family": "metals on semiconductors and insulators", "design": {"substrate": "MgSiAs2", "film": "TiAl", "fit": 1}, "method": "One abrupt interface between two stoichiometric slabs in vacuum, at 0 K, with the film strained to the substrate. Indices are on the axes of each space group's standard setting. Each crystal was relaxed beforehand in r²SCAN+rVV10 in VASP. The learned potential PET-MAD ranked its faces and endings, and with D3 chose the arrangement, and but for magnetic metals and some other magnets set the film's thinning and inner displacements and each slab's far face, which DFT holds as they are. r²SCAN+rVV10 in our DFT code (PAW, 480 eV, dipole correction) relaxed up to 6 Å on each side of the interface, and the same atoms of each slab alone, for up to three pairs of endings. The values are those of the pair with the highest work of separation less the cost of its two cuts, which is the potential's less what the bare slabs gain in DFT. Band edges are those of the unstrained bulk crystals in HSE06, plus any spin–orbit shift from r²SCAN in VASP, lined up by the atoms' potentials in each slab's middle, and followed to the interface along any field there.", "check_against_measurements": {"summary": "The barriers were compared with published measurements on 249 pairs, whatever face was measured and with a pair's two barriers related by its measured gap, and were 0.45 eV off for electrons and 0.53 for holes (root mean square), with the largest misses on wide gaps. Their differences between two substrates under one metal beat predicting none, though for electrons only narrowly without the gaps of over 5 eV, but those between two metals on one substrate didn't: they were 0.44 eV off against 0.38, though 70% of those measured at 0.2 eV or more had the right sign. The works were compared with those of 62 pairs, mostly from liquid drops on ceramics or glass and then raised by 28% (the median by which the solid metals' calculated surface energies exceed their liquids' measured surface tensions), and were 0.76 J/m² too high on average, most of all on nitrides, SiC and diamond, and their differences were worse than predicting none (1.04 against 0.54 J/m²). The dipole is unchecked. Where two metals' barriers were calculated to differ by 0.65 eV or more, the measured difference was typically a third of that, so a ranking of metals is the calculation's, and may not hold in real contacts. The 25 electron barriers that were calculated at 0.6 eV or less, with 1.5 eV or more for holes, were 0.5 eV too low on average. About a fifth of the library was added after this comparison: most of its magnets, ordered alloys and semimetals, every crystal of over 24 atoms, and those with Pr, Nd or a noble gas. Eleven electron barriers with those metals, seven of them Cr's, were then 0.77 eV off, or 0.43 without Cr on BN, which was 2.2 eV too low. Three more were stopped unfinished.", "properties": {"electron barrier": {"bar": "missed, with an error in a change of substrate of 0.63 eV, against a bar of 0.40 and 1.31 for predicting no change", "least_change_taken_as_resolved": "0.65 eV"}, "hole barrier": {"bar": "missed, with an error in a change of substrate of 0.80 eV, against a bar of 0.40 and 1.71 for predicting no change", "least_change_taken_as_resolved": "0.8 eV"}}, "failed": {"a barrier's change between two metals on one substrate": "an error of 0.44 eV, against a bar of 0.40 and 0.38 for predicting no change", "work of separation": "an error in a change of 1.04 J/m², against a bar of 0.45 and 0.54 for predicting no change"}}, "known_limit": "Against measurements of liquid metals on crystals with a gap, this method's works of separation did worse than predicting no change. They are those of ideal, clean faces, and can be many times the measured ones, above all on diamond, SiC and nitrides. Our DFT code often warns that a k-mesh, which is shifted off Γ, lacks the crystal's symmetry. For 107 bulk crystals with that warning, the HSE06 gaps were within 0.1 eV of VASP's. Its effect on the slabs is untested.", "warnings": ["Nothing tests how far the two crystals would react in time, or whether this interface could be grown. Other faces, endings or oxygen contents can give very different values."], "caution": "Some of these results are doubtful; see the notes after them.", "substrate": {"formula": "MgSiAs2", "space_group": "I-42d", "lattice_lengths_A": [5.901, 5.901, 10.67], "face": "(101)", "cells_in_the_ending": 2, "outer_planes_before_relaxing": "As, Mg₂ at 0.6 Å, As₂ at 1.5 Å, Si₂ at 1.9 Å", "on_the_relaxed_bare_face": "each element's outermost atom lies at a depth of 0.0 Å for As, 0.7 Å for Mg and 1.6 Å for Si", "hse06_gap_eV": 1.76, "r2scan_rvv10_gap_without_spin_orbit_coupling_eV": 1.47, "spin_orbit_coupling_included": true, "bare_ionisation_energy_eV": 4.95, "bare_electron_affinity_eV": 3.19}, "film": {"formula": "TiAl", "space_group": "P4/mmm", "lattice_lengths_A": [2.806, 2.806, 4.061], "face": "(110)", "cells_in_the_ending": 1, "outer_planes_before_relaxing": "TiAl, TiAl at 2.0 Å", "on_the_relaxed_bare_face": "each element's outermost atom lies at a depth of 0.0 Å for Al and 0.0 Å for Ti", "note": "The lattice lengths are the unstrained crystal's, and the bare levels the strained film's.", "bare_work_function_eV": 4.2}, "fit": "9 cells of TiAl(110) on 4 of MgSiAs₂(101), with [1-10] along [010], in 143.9 Å² and 268 atoms; the film is strained by +0.1% and −0.9% in the plane and +0.5% along its normal", "values": {"electron_barrier_eV": 0.76, "hole_barrier_eV": 0.99, "work_of_separation_J_per_m2": 1.75, "shortest_distance_across_A": 2.46, "interface_dipole_eV": 0.24}, "standard_errors": {}, "definitions": {"electron_barrier_eV": "The substrate's conduction edge less the Fermi level.", "hole_barrier_eV": "The Fermi level less the substrate's valence edge.", "work_of_separation_J_per_m2": "The energy to part the interface into two relaxed slabs, with the film still strained.", "shortest_distance_across_A": "The shortest distance between an atom of the substrate and one of the film.", "interface_dipole_eV": "How far joining raises the film's levels against the substrate's, from where a common vacuum level puts them."}, "search": ["the learned potential PET-MAD, with D3's dispersion, relaxed 32 placings of 2 pairs of endings, and has a work of separation of 1.97 J/m² for this one", "MgSiAs₂(101) is made neutral by a partly filled outer plane, and ends, before relaxing and in 2 cells of its face, in As, Mg₂ at 0.6 Å, As₂ at 1.5 Å, Si₂ at 1.9 Å", "TiAl ends, before relaxing and in one cell of its face, in TiAl, TiAl at 2.0 Å", "TiAl's (110) is (100) on the fcc-like axes that are often used for it"], "other_endings": ["in the same DFT with MgSiAs₂ ending in Mg, As at 0.6 Å, Mg at 1.3 Å, As₂ at 2.1 Å, which ranks 0.40 J/m² behind: electron barrier 0.63 eV, hole barrier 1.12 eV, dipole +0.07 eV and work of separation 1.30 J/m², with a bare ionisation energy of 5.25 eV for MgSiAs₂ and Ti–As nearest across (its joined cell's furthest atom, of Mg, moved 2.61 Å; less sure, for a rearranged joined cell)"], "bonding": "shortest distance across 2.46 Å (Ti–As, the film's atom first); contacts within 1.17 times their covalent radii and 0.7 Å of both atoms' shortest: Ti–As 9.0 per nm² at 2.46–3.16 Å, Al–As 6.3 per nm² at 2.48–2.68 Å, Ti–Si 3.5 per nm² at 2.50–2.86 Å, Al–Si 1.4 per nm² at 2.61–2.70 Å, Ti–Mg 3.5 per nm² at 2.76–3.24 Å, Al–Mg 1.4 per nm² at 2.95–3.01 Å", "structure": {"cell_A": [[11.802, 0.0, 0.0], [0.0, 12.193, 0.0], [0.0, 0.0, 50.4]], "symbols": "As Mg Mg As As Si Si As As Si Si As As Mg Mg As As Mg Mg As As Si Si As As Si Si As As Mg Mg As As Mg Mg As As Si Si As As Si Si As As Mg Mg As As Mg Mg As As Si Si As As Si Si As As Mg Mg As As Mg Mg As As Si Si As As Si Si As As Mg Mg As As Mg Mg As As Si Si As As Si Si As As Mg Mg As As Mg Mg As As Si Si As As Si Si As As Mg Mg As As Mg Mg As As Si Si As As Si Si As As Mg Mg As As Mg Mg As As Si Si As As Si Si As As Mg Mg As As Mg Mg As As Si Si As As Si Si As As Mg Mg As Ti Al Ti Al Ti Al Ti Al Ti Al Ti Al Ti Al Ti Al Ti Al Ti Al Ti Al Ti Al Ti Al Ti Al Ti Al Ti Al Ti Al Ti Al Ti Al Ti Al Ti Al Ti Al Ti Al Ti Al Ti Al Ti Al Ti Al Ti Al Ti Al Ti Al Ti Al Ti Al Ti Al Ti Al Ti Al Ti Al Ti Al Ti Al Ti Al Ti Al Ti Al Ti Al Ti Al Ti Al Ti Al Ti Al Ti Al Ti Al Ti Al Ti Al Ti Al Ti Al Ti Al Ti Al", "substrate_atoms": 160, "positions_from_the_learned_potential_A": [[3.88, 5.14, 7.08], [3.27, 7.62, 7.89], [0.9, 1.24, 8.16], [4.47, 9.98, 8.07], [1.82, 3.89, 8.2], [2.84, 11.67, 8.66], [11.59, 5.37, 8.72], [1.03, 7.4, 9.21], [4.35, 1.26, 9.39], [11.68, 9.34, 9.97], [3.11, 3.17, 10.12], [1.51, 10.97, 10.55], [4.46, 4.98, 10.67], [0.03, 0.72, 11.43], [2.78, 6.97, 11.28], [4.62, 8.75, 11.98], [1.72, 2.64, 11.97], [2.95, 10.63, 12.67], [0.0, 4.53, 12.67], [4.43, 0.42, 13.5], [1.48, 6.52, 13.5], [2.95, 2.2, 13.96], [0.0, 8.29, 13.96], [1.26, 10.17, 14.6], [4.21, 4.08, 14.6], [0.0, 12.06, 15.25], [2.95, 5.96, 15.25], [1.48, 1.64, 15.71], [4.43, 7.74, 15.71], [0.0, 3.63, 16.54], [2.95, 9.72, 16.54], [4.64, 11.6, 17.18], [1.69, 5.51, 17.18], [2.95, 1.29, 17.83], [0.0, 7.39, 17.83], [4.43, 3.28, 18.66], [1.48, 9.37, 18.66], [2.95, 5.05, 19.12], [0.0, 11.15, 19.12], [1.26, 0.84, 19.77], [4.21, 6.93, 19.77], [0.0, 2.72, 20.41], [2.95, 8.82, 20.41], [1.48, 4.5, 20.87], [4.43, 10.59, 20.87], [0.0, 6.48, 21.7], [2.95, 0.38, 21.7], [4.64, 2.27, 22.35], [1.69, 8.36, 22.35], [2.95, 4.15, 22.99], [0.0, 10.24, 22.99], [4.43, 6.13, 23.83], [1.48, 0.03, 23.83], [2.95, 7.91, 24.28], [0.0, 1.81, 24.28], [1.26, 3.69, 24.93], [4.21, 9.79, 24.93], [0.0, 5.57, 25.58], [2.95, 11.67, 25.58], [1.48, 7.35, 26.03], [4.43, 1.26, 26.03], [0.0, 9.34, 26.87], [2.95, 3.24, 26.87], [4.64, 5.15, 27.53], [1.51, 11.39, 27.37], [2.81, 6.99, 28.21], [11.62, 1.0, 28.37], [4.26, 9.02, 28.95], [1.55, 2.89, 28.91], [2.63, 10.81, 29.3], [0.15, 4.6, 29.55], [1.2, 6.51, 30.43], [4.09, 0.76, 29.79], [10.93, 7.48, 31.22], [2.91, 2.66, 30.86], [1.95, 9.13, 31.9], [4.73, 4.41, 31.2], [0.23, 10.77, 30.74], [4.11, 7.26, 31.07], [1.6, 0.63, 31.84], [9.78, 5.14, 7.08], [9.17, 7.62, 7.89], [6.8, 1.24, 8.16], [10.37, 9.98, 8.07], [7.72, 3.89, 8.2], [8.74, 11.67, 8.66], [5.69, 5.37, 8.72], [6.93, 7.4, 9.21], [10.25, 1.26, 9.39], [5.78, 9.34, 9.97], [9.01, 3.17, 10.12], [7.41, 10.97, 10.55], [10.36, 4.98, 10.67], [5.93, 0.72, 11.43], [8.69, 6.97, 11.28], [10.52, 8.75, 11.98], [7.62, 2.64, 11.97], [8.85, 10.63, 12.67], [5.9, 4.53, 12.67], [10.33, 0.42, 13.5], [7.38, 6.52, 13.5], [8.85, 2.2, 13.96], [5.9, 8.29, 13.96], [7.16, 10.17, 14.6], [10.11, 4.08, 14.6], [5.9, 12.06, 15.25], [8.85, 5.96, 15.25], [7.38, 1.64, 15.71], [10.33, 7.74, 15.71], [5.9, 3.63, 16.54], [8.85, 9.72, 16.54], [10.54, 11.6, 17.18], [7.59, 5.51, 17.18], [8.85, 1.29, 17.83], [5.9, 7.39, 17.83], [10.33, 3.28, 18.66], [7.38, 9.37, 18.66], [8.85, 5.05, 19.12], [5.9, 11.15, 19.12], [7.16, 0.84, 19.77], [10.11, 6.93, 19.77], [5.9, 2.72, 20.41], [8.85, 8.82, 20.41], [7.38, 4.5, 20.87], [10.33, 10.59, 20.87], [5.9, 6.48, 21.7], [8.85, 0.38, 21.7], [10.54, 2.27, 22.35], [7.59, 8.36, 22.35], [8.85, 4.15, 22.99], [5.9, 10.24, 22.99], [10.33, 6.13, 23.83], [7.38, 0.03, 23.83], [8.85, 7.91, 24.28], [5.9, 1.81, 24.28], [7.16, 3.69, 24.93], [10.11, 9.79, 24.93], [5.9, 5.57, 25.58], [8.85, 11.67, 25.58], [7.38, 7.35, 26.03], [10.33, 1.26, 26.03], [5.9, 9.34, 26.87], [8.85, 3.24, 26.87], [10.61, 5.11, 27.58], [7.61, 11.15, 27.55], [9.2, 7.22, 27.86], [6.01, 0.95, 28.06], [10.53, 9.01, 29.27], [7.52, 2.8, 29.05], [8.82, 10.63, 29.52], [6.13, 4.67, 29.31], [7.58, 6.43, 29.62], [9.88, 0.27, 30.52], [7.14, 7.55, 31.59], [8.22, 1.97, 31.21], [7.39, 9.96, 31.33], [11.32, 3.36, 31.56], [4.71, 10.47, 31.02], [9.27, 5.08, 31.06], [5.79, 0.84, 31.76], [7.62, 6.97, 43.32], [9.58, 4.93, 43.32], [5.65, 6.97, 41.35], [7.62, 4.93, 41.38], [7.62, 6.97, 39.37], [5.65, 4.94, 39.37], [5.63, 6.95, 37.41], [7.62, 4.92, 37.41], [7.64, 6.93, 35.52], [5.62, 4.91, 35.39], [5.69, 6.94, 33.51], [7.63, 4.95, 33.48], [7.62, 2.9, 43.32], [9.58, 0.87, 43.32], [5.65, 2.9, 41.35], [7.62, 0.87, 41.38], [7.62, 2.9, 39.37], [5.65, 0.87, 39.37], [5.63, 2.92, 37.41], [7.62, 0.89, 37.41], [7.62, 2.93, 35.45], [5.67, 0.91, 35.44], [5.63, 2.95, 33.29], [7.68, 0.92, 33.62], [7.62, 11.03, 43.32], [9.58, 9.0, 43.32], [5.65, 11.03, 41.35], [7.62, 9.0, 41.38], [7.62, 11.03, 39.37], [5.65, 9.0, 39.37], [5.66, 11.04, 37.43], [7.63, 8.99, 37.41], [7.68, 11.06, 35.47], [5.68, 9.0, 35.48], [5.87, 11.04, 33.47], [7.66, 8.97, 33.7], [11.55, 6.97, 43.32], [1.72, 4.93, 43.32], [9.59, 6.97, 41.35], [11.55, 4.93, 41.38], [11.55, 6.97, 39.37], [9.59, 4.94, 39.37], [9.61, 6.96, 37.41], [11.56, 4.94, 37.37], [11.56, 6.99, 35.37], [9.59, 4.93, 35.38], [9.53, 7.01, 33.34], [11.48, 4.99, 33.45], [11.55, 2.9, 43.32], [1.72, 0.87, 43.32], [9.59, 2.9, 41.35], [11.55, 0.87, 41.38], [11.55, 2.9, 39.37], [9.59, 0.87, 39.37], [9.6, 2.92, 37.42], [11.55, 0.87, 37.39], [11.54, 2.89, 35.41], [9.59, 0.88, 35.43], [9.49, 2.95, 33.29], [11.47, 0.83, 33.52], [11.55, 11.03, 43.32], [1.72, 9.0, 43.32], [9.59, 11.03, 41.35], [11.55, 9.0, 41.38], [11.55, 11.03, 39.37], [9.59, 9.0, 39.37], [9.6, 11.03, 37.43], [11.56, 8.99, 37.39], [11.5, 11.01, 35.4], [9.61, 9.0, 35.41], [9.46, 11.04, 33.19], [11.47, 9.02, 33.37], [3.68, 6.97, 43.32], [5.65, 4.93, 43.32], [1.72, 6.97, 41.35], [3.69, 4.93, 41.38], [3.69, 6.97, 39.37], [1.72, 4.94, 39.37], [1.71, 6.96, 37.4], [3.66, 4.92, 37.37], [3.64, 6.96, 35.4], [1.67, 4.92, 35.34], [1.68, 6.96, 33.22], [3.59, 4.94, 33.47], [3.68, 2.9, 43.32], [5.65, 0.87, 43.32], [1.72, 2.9, 41.35], [3.69, 0.87, 41.38], [3.69, 2.9, 39.37], [1.72, 0.87, 39.37], [1.71, 2.91, 37.4], [3.68, 0.88, 37.39], [3.65, 2.89, 35.35], [1.68, 0.88, 35.42], [1.59, 2.87, 33.19], [3.7, 0.84, 33.51], [3.68, 11.03, 43.32], [5.65, 9.0, 43.32], [1.72, 11.03, 41.35], [3.69, 9.0, 41.38], [3.69, 11.03, 39.37], [1.72, 9.0, 39.37], [1.71, 11.03, 37.4], [3.68, 9.0, 37.39], [3.72, 11.06, 35.46], [1.72, 8.99, 35.4], [1.74, 11.02, 33.51], [3.87, 9.05, 33.53]], "relaxed_positions_A": [[3.88, 5.14, 7.08], [3.27, 7.62, 7.89], [0.9, 1.24, 8.16], [4.47, 9.98, 8.07], [1.82, 3.89, 8.2], [2.84, 11.67, 8.66], [11.59, 5.37, 8.72], [1.03, 7.4, 9.21], [4.35, 1.26, 9.39], [11.68, 9.34, 9.97], [3.11, 3.17, 10.12], [1.51, 10.97, 10.55], [4.46, 4.98, 10.67], [0.03, 0.72, 11.43], [2.78, 6.97, 11.28], [4.62, 8.75, 11.98], [1.72, 2.64, 11.97], [2.95, 10.63, 12.67], [0.0, 4.53, 12.67], [4.43, 0.42, 13.5], [1.48, 6.52, 13.5], [2.95, 2.2, 13.96], [0.0, 8.29, 13.96], [1.26, 10.17, 14.6], [4.21, 4.08, 14.6], [0.0, 12.06, 15.25], [2.95, 5.96, 15.25], [1.48, 1.64, 15.71], [4.43, 7.74, 15.71], [0.0, 3.63, 16.54], [2.95, 9.72, 16.54], [4.64, 11.6, 17.18], [1.69, 5.51, 17.18], [2.95, 1.29, 17.83], [0.0, 7.39, 17.83], [4.43, 3.28, 18.66], [1.48, 9.37, 18.66], [2.95, 5.05, 19.12], [0.0, 11.15, 19.12], [1.26, 0.84, 19.77], [4.21, 6.93, 19.77], [0.0, 2.72, 20.41], [2.95, 8.82, 20.41], [1.48, 4.5, 20.87], [4.43, 10.59, 20.87], [0.0, 6.48, 21.7], [2.95, 0.38, 21.7], [4.64, 2.27, 22.35], [1.69, 8.36, 22.35], [2.95, 4.15, 22.99], [0.0, 10.24, 22.99], [4.43, 6.13, 23.83], [1.48, 0.03, 23.83], [2.95, 7.91, 24.28], [0.0, 1.81, 24.28], [1.26, 3.69, 24.93], [4.21, 9.79, 24.93], [0.0, 5.57, 25.58], [2.95, 11.67, 25.58], [1.48, 7.35, 26.03], [4.43, 1.26, 26.03], [0.0, 9.34, 26.87], [2.95, 3.24, 26.87], [4.66, 5.12, 27.54], [1.55, 11.38, 27.38], [2.81, 6.98, 28.22], [11.64, 0.98, 28.3], [4.27, 9.01, 28.97], [1.5, 2.9, 28.88], [2.66, 10.81, 29.32], [0.12, 4.65, 29.52], [1.21, 6.52, 30.46], [4.04, 0.76, 29.79], [10.94, 7.52, 31.25], [2.81, 2.71, 30.83], [1.9, 9.15, 31.94], [4.64, 4.35, 31.16], [0.32, 10.78, 30.68], [4.09, 7.22, 31.1], [1.59, 0.62, 31.91], [9.78, 5.14, 7.08], [9.17, 7.62, 7.89], [6.8, 1.24, 8.16], [10.37, 9.98, 8.07], [7.72, 3.89, 8.2], [8.74, 11.67, 8.66], [5.69, 5.37, 8.72], [6.93, 7.4, 9.21], [10.25, 1.26, 9.39], [5.78, 9.34, 9.97], [9.01, 3.17, 10.12], [7.41, 10.97, 10.55], [10.36, 4.98, 10.67], [5.93, 0.72, 11.43], [8.69, 6.97, 11.28], [10.52, 8.75, 11.98], [7.62, 2.64, 11.97], [8.85, 10.63, 12.67], [5.9, 4.53, 12.67], [10.33, 0.42, 13.5], [7.38, 6.52, 13.5], [8.85, 2.2, 13.96], [5.9, 8.29, 13.96], [7.16, 10.17, 14.6], [10.11, 4.08, 14.6], [5.9, 12.06, 15.25], [8.85, 5.96, 15.25], [7.38, 1.64, 15.71], [10.33, 7.74, 15.71], [5.9, 3.63, 16.54], [8.85, 9.72, 16.54], [10.54, 11.6, 17.18], [7.59, 5.51, 17.18], [8.85, 1.29, 17.83], [5.9, 7.39, 17.83], [10.33, 3.28, 18.66], [7.38, 9.37, 18.66], [8.85, 5.05, 19.12], [5.9, 11.15, 19.12], [7.16, 0.84, 19.77], [10.11, 6.93, 19.77], [5.9, 2.72, 20.41], [8.85, 8.82, 20.41], [7.38, 4.5, 20.87], [10.33, 10.59, 20.87], [5.9, 6.48, 21.7], [8.85, 0.38, 21.7], [10.54, 2.27, 22.35], [7.59, 8.36, 22.35], [8.85, 4.15, 22.99], [5.9, 10.24, 22.99], [10.33, 6.13, 23.83], [7.38, 0.03, 23.83], [8.85, 7.91, 24.28], [5.9, 1.81, 24.28], [7.16, 3.69, 24.93], [10.11, 9.79, 24.93], [5.9, 5.57, 25.58], [8.85, 11.67, 25.58], [7.38, 7.35, 26.03], [10.33, 1.26, 26.03], [5.9, 9.34, 26.87], [8.85, 3.24, 26.87], [10.59, 5.13, 27.56], [7.62, 11.14, 27.53], [9.19, 7.25, 27.88], [6.0, 0.9, 28.07], [10.57, 9.03, 29.28], [7.54, 2.72, 29.08], [8.83, 10.64, 29.51], [6.14, 4.61, 29.33], [7.57, 6.39, 29.62], [9.99, 0.26, 30.42], [7.26, 7.44, 31.67], [8.5, 2.03, 31.17], [7.46, 9.89, 31.33], [11.37, 3.42, 31.62], [4.81, 10.37, 31.06], [9.25, 5.11, 31.09], [5.56, 0.79, 31.86], [7.6, 6.98, 43.41], [9.56, 4.94, 43.4], [5.63, 6.97, 41.43], [7.6, 4.94, 41.46], [7.6, 6.98, 39.45], [5.63, 4.94, 39.45], [5.61, 6.96, 37.49], [7.6, 4.93, 37.47], [7.62, 6.93, 35.59], [5.61, 4.92, 35.42], [5.69, 7.02, 33.57], [7.58, 4.99, 33.52], [7.6, 2.91, 43.41], [9.56, 0.88, 43.4], [5.63, 2.91, 41.43], [7.6, 0.88, 41.46], [7.6, 2.91, 39.45], [5.63, 0.88, 39.45], [5.62, 2.92, 37.48], [7.61, 0.91, 37.46], [7.6, 2.93, 35.48], [5.65, 0.91, 35.46], [5.58, 2.98, 33.3], [7.65, 0.96, 33.52], [7.6, 11.04, 43.41], [9.56, 9.01, 43.4], [5.63, 11.04, 41.43], [7.6, 9.01, 41.46], [7.6, 11.04, 39.45], [5.63, 9.01, 39.45], [5.65, 11.05, 37.49], [7.62, 9.0, 37.46], [7.68, 11.11, 35.51], [5.66, 9.01, 35.54], [5.86, 11.0, 33.53], [7.65, 8.97, 33.75], [11.53, 6.98, 43.41], [1.7, 4.94, 43.4], [9.57, 6.97, 41.43], [11.53, 4.94, 41.46], [11.53, 6.98, 39.45], [9.57, 4.94, 39.45], [9.6, 6.94, 37.49], [11.55, 4.94, 37.43], [11.55, 6.99, 35.43], [9.56, 4.94, 35.41], [9.52, 7.02, 33.38], [11.51, 5.03, 33.5], [11.53, 2.91, 43.41], [1.7, 0.88, 43.4], [9.57, 2.91, 41.43], [11.53, 0.88, 41.46], [11.53, 2.91, 39.45], [9.57, 0.88, 39.45], [9.57, 2.93, 37.48], [11.53, 0.89, 37.44], [11.54, 2.91, 35.45], [9.56, 0.92, 35.43], [9.51, 3.0, 33.32], [11.46, 0.85, 33.54], [11.53, 11.04, 43.41], [1.7, 9.01, 43.4], [9.57, 11.04, 41.43], [11.53, 9.01, 41.46], [11.53, 11.04, 39.45], [9.57, 9.01, 39.45], [9.57, 11.06, 37.49], [11.54, 9.0, 37.44], [11.46, 11.02, 35.46], [9.59, 8.99, 35.45], [9.43, 11.04, 33.19], [11.48, 9.01, 33.43], [3.66, 6.98, 43.41], [5.63, 4.94, 43.4], [1.7, 6.97, 41.43], [3.67, 4.94, 41.46], [3.67, 6.98, 39.45], [1.7, 4.94, 39.45], [1.69, 6.97, 37.48], [3.65, 4.93, 37.43], [3.63, 6.96, 35.47], [1.68, 4.93, 35.38], [1.7, 6.95, 33.27], [3.59, 4.95, 33.5], [3.66, 2.91, 43.41], [5.63, 0.88, 43.4], [1.7, 2.91, 41.43], [3.67, 0.88, 41.46], [3.67, 2.91, 39.45], [1.7, 0.88, 39.45], [1.69, 2.91, 37.48], [3.67, 0.89, 37.45], [3.64, 2.9, 35.42], [1.66, 0.89, 35.48], [1.6, 2.91, 33.21], [3.67, 0.82, 33.57], [3.66, 11.04, 43.41], [5.63, 9.01, 43.4], [1.7, 11.04, 41.43], [3.67, 9.01, 41.46], [3.67, 11.04, 39.45], [1.7, 9.01, 39.45], [1.68, 11.04, 37.47], [3.65, 9.0, 37.47], [3.7, 11.07, 35.54], [1.7, 8.99, 35.48], [1.69, 11.01, 33.57], [3.81, 9.07, 33.58]], "largest_force_eV_per_A": 0.054}, "notes_on_the_results": {"warnings": ["MgSiAs₂'s bare levels, and so the dipole, are those of its partly filled plane, and may be far from a real surface's. So may the line-up, where the crystals hardly bond.", "The joined cell has rearranged, moving an atom of As in MgSiAs₂ by 2.4 Å, and another search could end elsewhere.", "The crystals have begun to react or mix, and the values include that. These atoms have lost at least half of their shortest bonds to their own crystal, and are bonded to the other: 1 Si of MgSiAs₂ (from As to Ti) and 1 As of MgSiAs₂ (from Si to Al)."]}, "run_times": ["structure search with the learned potential PET-MAD and D3 (268 atoms): 988 s on 16 vCPUs (AMD EPYC).", "r²SCAN+rVV10 potentials and edges of a bulk crystal in our DFT code (8 atoms): 14 s on 16 vCPUs (Intel Xeon).", "HSE06 band edges of a bulk crystal in our DFT code (8 atoms): 16 s on 16 vCPUs (AMD EPYC).", "r²SCAN+rVV10 relaxation of a slab in our DFT code, 4 runs (108 to 268 atoms): 91 to 1,247 s each on 16 vCPUs (AMD EPYC).", "r²SCAN+rVV10 single point of a slab in our DFT code, 2 runs (268 atoms): 641 to 780 s each on 60 vCPUs (AMD EPYC, Intel Xeon).", "r²SCAN+rVV10 single point of a slab in our DFT code, 3 runs (108 to 160 atoms): 181 to 338 s each on 16 vCPUs (AMD EPYC, Intel Xeon).", "r²SCAN+rVV10 relaxation of a slab in our DFT code (268 atoms): 684 s on 60 vCPUs (Intel Xeon).", "r²SCAN+rVV10 relaxation of a slab in our DFT code, with no result as it stopped with an error, 2 runs: 617 to 631 s each on 16 vCPUs (AMD EPYC)."]}